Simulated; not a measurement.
{"formula": "Mn2Ga2Si", "space_group": "P-3m1", "property": "pair of antisites", "of": {"defect": "Ga and Si on each other's sites", "charge": 0}, "method": {"name": "r²SCAN supercell, relaxed in a fixed cell", "program": "dft", "known_error": "It wasn't checked against measurement; in our tests larger cells changed it by up to 0.52 eV, and may change it by more where the two atoms aren't neighbours or leave their sites."}, "notes": ["Two nearby atoms of unlike elements, from among Ga, Mn and Si, were exchanged in a ferromagnetic supercell of 60 atoms that repeats every 9.6 Å, and all atoms were relaxed in the fixed cell.", "The remaining notes are on the crystal's structure and ground state.", "r²SCAN can give a metal moments that are too large, or that the real one lacks, and can choose the wrong order."], "caution": "The crystal's structure or ground state is in some doubt; see the notes after the results.", "values": {"energy_to_exchange_two_nearby_atoms_eV": 0.17}, "structure": {"cell": {"a": 4.054, "c": 5.07}, "sites": [["Mn", "2d", "1/3", "2/3", 0.1148], ["Ga", "2d", "1/3", "2/3", 0.6197], ["Si", "1a", 0, 0, 0]], "relaxed_in": "r²SCAN", "starting_structure": "a guess, made by putting other elements into a known structure and scaling its cell"}, "ground_state": {"method": "r²SCAN", "program": "dft", "energy_above_hull_meV_per_atom": 112, "magnetic_order": "ferromagnetic", "kind_of_order_is_decided_in_this_method": false}, "notes_on_the_results": {"notes": ["The cheapest pair is Ga–Si (3.03 Å), whose exchange takes 0.17 eV.", "The mean distance to the atoms that were nearest to each site goes from 2.63 to 2.59 Å with Si on Ga's site (5 Mn and 3 Ga, which end at 2.39 to 2.67 Å) and from 2.41 to 2.49 Å with Ga on Si's site (6 Mn).", "It changes the crystal's net moment by +0.62 μB.", "The swap is set against the supercell relaxed without it, which lies 0.03 eV under the undistorted crystal. A learned potential (PET-OMat) gave DFT its first guesses, and found no other low minimum by pushing the atoms around this pair, leaving aside any in which it goes back. Also relaxed: Ga–Mn (2.56 Å), 0.27 eV higher; Ga–Mn (2.51 Å), 0.68 eV higher; Ga–Mn (2.70 Å), 0.74 eV higher. That comparison is only on the relaxation's coarser k-points. A further pair was relaxed only with that potential, which puts Mn–Si (2.41 Å) higher, though it can misrank them.", "The remaining notes are on the crystal's structure and ground state.", "The magnetic order is undecided, since the lowest states are too close to rank with confidence."]}, "run_times": {"this_property": ["The learned potential PET-OMat, relaxations of a supercell with an antisite pair (60 atoms, 5 defect positions): 31 s on 16 vCPUs (Intel Xeon).", "r²SCAN relaxation in a fixed cell, 7 runs (60 atoms, 3×3×3 k-mesh, spin-polarised): from 1.7 min (6 steps) to 5.8 min (8 steps) on 16 vCPUs (AMD EPYC), summing to 26 min.", "r²SCAN single point, 5 runs (60 atoms, spin-polarised): from 46 s (3×3×3 k-mesh) to 9.9 min (160 k-points) on 16 vCPUs (AMD EPYC), summing to 23 min.", "r²SCAN single point, 2 runs (5 atoms, spin-polarised): 7 s (324 k-points) and 64 s (1,920 k-points) on 4 vCPUs (AMD EPYC).", "Together these used 13 vCPU-hours.", "Its runs, timed or not, include those on the perfect crystal."]}}